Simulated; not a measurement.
{"formula": "TlZn4Sb3O12", "space_group": "R3", "property": "Bader charges", "method": {"name": "r²SCAN, with Bader's analysis of the density", "program": "our DFT code", "known_error": "In our tests on over 100 crystals, our DFT code's and VASP's mean charges of an element differed by 0.01 e in the median, and by about 0.3 e at most, in perchlorates, where our DFT code's match a calculation with all the electrons."}, "notes": ["Sites are numbered by element in the order of the structure's list, and are given only where an element's atoms differ by 0.05 e or more.", "A Bader charge is not an oxidation state: in a salt it's usually smaller, and in an alloy it also counts how the atoms share the space.", "Our own script averages the atoms' charges, and gives any maximum of the density on a bond between two like atoms of a non-metal or metalloid to those atoms.", "The values leave out spin–orbit coupling.", "The remaining notes are on the crystal's structure and ground state.", "The gap of an oxide of Zn, Cd, In or tetravalent Sn in r²SCAN is often half the real one."], "structure": {"cell": {"a": 10.926, "c": 7.347}, "sites": [["Tl", "3a", 0, 0, -0.0004], ["Zn", "3a", 0, 0, 0.4755], ["Zn", "9b", 0.117, 0.3651, 0.8755], ["Sb", "9b", 0.016, 0.5719, 0.122], ["O", "9b", 0.0155, 0.608, 0.6243], ["O", "9b", 0.0547, 0.1819, 0.3249], ["O", "9b", 0.1246, 0.3882, 0.6092], ["O", "9b", 0.1784, 0.6937, 0.2904]], "relaxed_in": "r²SCAN", "starting_structure": "a guess, made by putting other elements into another crystal's structure, and relaxing or resizing it with learned potentials"}, "values": {"mean_charges_e": {"Tl": 0.81, "Zn": 1.36, "Sb": 3.04, "O": -1.28}, "charges_of_unlike_sites_e": {"Zn1": 1.41, "Zn2": 1.35}, "mean_basin_volumes_Å3": {"Tl": 24.8, "Zn": 10.1, "Sb": 9.2, "O": 13.4}}, "ground_state": {"method": "r²SCAN", "program": "our DFT code", "energy_above_hull_meV_per_atom": 0, "magnetic_order": "none"}, "run_times": {"this_property": ["Our DFT code, r²SCAN single point with Bader charges (20 atoms, 176 k-points): 25 s on 16 vCPUs (Intel Xeon)."]}}